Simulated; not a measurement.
{"property": "segregation of a dopant, solute or vacancy to a planar fault", "host": "GaP", "host_structure": "zinc-blende", "fault": "antiphase boundary on (1 1 0)", "guest": "Cd on a site of Ga, at a charge of −1", "series": ["Guests on sites of Ga at the antiphase boundary on (1 1 0) in zinc-blende GaP"], "definition": "A segregation energy is that of the cell with the guest at a site, less that with it at the reference, 8.7 Å from the fault's middle. A negative one means that the fault binds the guest. The two elements change places across the boundary, so that as built like atoms bond, as many of each. As the clean fault relaxed, its two sides moved 0.4 Å sideways from the ideal structure's. The cell has a uniform background of opposite charge, and no free carriers. The record is for this charge alone, which needn't be the stable one.", "method": "r²SCAN in VASP 6.6.1, with plane waves and PAW, in a fixed periodic cell of 216 sites, in which the faults lie 17 Å apart and the guest 10.9 Å from its images. The learned potential PET-MAD, which knows no charge, relaxed 20 starts, with the guest or its neighbours pushed off each site. r²SCAN relaxed every atom, from each ideal site, shaken and without symmetry. It took the PAW files P, Ga and Cd, and our own optimiser moved the atoms. Any Bader charges are critic2's, on VASP's grid, and any moments are within the PAW spheres. The plane waves had a cutoff of 350 eV, with Gaussian smearing of 0.01 eV, and energies are taken to zero width. The k-mesh was 2×2×1, shifted off Γ. Each final structure was run with and without spin, unless it had closed shells and a gap of over 0.4 eV, and the lower state kept. HSE06 and PBEsol repeated the main sites as single points on r²SCAN's structures, at 350 and 350 eV. The structures were scaled by 1.001 for PBEsol, which brings the pure host to that functional's own volume. HSE06 began from r²SCAN's spin, at the one k-point (¼, ¼, ¼) and with a coarser grid for the orbitals, and its energies add r²SCAN's change from those to its own mesh and grid. There is no spin–orbit coupling, and no vibration or temperature. Neighbours are listed out to 2.89 Å, or to 1.22 times the nearest one's distance if that is more. The clean fault's and the perfect crystal's values are from smaller cells, with their own meshes and cutoffs. VASP's warning BRMIX is harmless where it comes from starting a charged cell with neutral atoms' densities.", "known_errors": "No segregation energy has been checked against a measurement. Wider or longer cells moved ten guests' energies by 0.003 eV (3%) on average, and at most by 0.019. A search with about three times the starts, and harder shakes, changed one of 32 cases drawn at random by over 0.01 eV: an interstitial H, by 0.08. None of those guests had a lone pair. Any checks and tests that are quoted were made in another program, our DFT code, on like cells. On 33 cases in semiconductors, the two programs' segregation energies differed on average by 0.005 eV (2%) in r²SCAN and 0.004 (2%) in HSE06, and at most by 0.04 of 1.5 eV.", "doubts": ["Some of these results are doubtful; see the notes after them."], "segregation_energy_on_the_site_nearest_the_fault's_middle_eV": {"r2SCAN": 0.246, "HSE06": 0.264, "PBEsol": 0.179}, "agreement": "The methods agree on the sign. They span 0.085, or 37% of their mean size.", "lowest_site_near_the_fault": {"height_ang": -2.88, "segregation_energy_eV": {"r2SCAN": -0.162, "HSE06": -0.163, "PBEsol": -0.151}}, "sites": [{"height_ang": -0.92, "segregation_energy_eV": {"r2SCAN": 0.246, "HSE06": 0.264, "PBEsol": 0.179}, "r2SCAN": {"without_the_guest": {"neighbours_ang": "1 P at 2.362, 2 P at 2.398, 1 Ga at 2.407"}, "neighbours_ang": "1 Ga at 2.473, 1 P at 2.487, 2 P at 2.508", "move_off_the_site_ang": 0.03, "bader_charge_e": 0.4, "gap_on_a_mesh_that_misses_the_band_edges_eV": 1.15}}, {"height_ang": -2.88, "segregation_energy_eV": {"r2SCAN": -0.162, "HSE06": -0.163, "PBEsol": -0.151}, "r2SCAN": {"without_the_guest": {"neighbours_ang": "2 P at 2.364, 1 P at 2.380, 1 P at 2.406"}, "neighbours_ang": "2 P at 2.497, 1 P at 2.513, 1 P at 2.523", "move_off_the_site_ang": 0.02, "bader_charge_e": 0.6, "gap_on_a_mesh_that_misses_the_band_edges_eV": 1.36}}, {"height_ang": -4.86, "segregation_energy_eV": {"r2SCAN": 0.035}, "r2SCAN": {"without_the_guest": {"neighbours_ang": "1 P at 2.353, 1 P at 2.359, 2 P at 2.367"}, "neighbours_ang": "4 P at 2.491", "move_off_the_site_ang": 0.01, "bader_charge_e": 0.6, "gap_on_a_mesh_that_misses_the_band_edges_eV": 1.43}}, {"height_ang": -6.76, "segregation_energy_eV": {"r2SCAN": -0.092}, "r2SCAN": {"without_the_guest": {"neighbours_ang": "2 P at 2.367, 2 P at 2.375"}, "neighbours_ang": "2 P at 2.497, 2 P at 2.508", "move_off_the_site_ang": 0.03, "bader_charge_e": 0.6, "gap_on_a_mesh_that_misses_the_band_edges_eV": 1.55}}, {"height_ang": 8.7, "role": "the reference", "stands_at_eV": 0.0, "r2SCAN": {"without_the_guest": {"neighbours_ang": "2 P at 2.361, 2 P at 2.368"}, "neighbours_ang": "4 P at 2.493", "move_off_the_site_ang": 0.0, "bader_charge_e": 0.6, "gap_on_a_mesh_that_misses_the_band_edges_eV": 1.62}}], "clean_fault_r2SCAN": {"energy_mJ_per_m2": 569, "expansion_along_the_normal_ang": 0.016, "volume_for_each_site_ang3": 20.44}, "perfect_crystal_r2SCAN": {"space_group": "F-43m (216)", "unstrained_cell_to_which_the_indices_refer": {"a_ang": 5.466, "b_ang": 5.466, "c_ang": 5.466, "alpha": 90.0, "beta": 90.0, "gamma": 90.0}, "bulk_modulus_at_fixed_shape_and_sites_GPa": 91, "unstrained_gap_on_its_own_denser_mesh_eV": 1.9}, "structures_r2SCAN": {"about": "The atoms are those nearest the guest, in Å from it, with z along the fault's normal.", "cell_ang": [[0.0, 10.933, 0.0], [-11.596, 0.0, 0.0], [0.0, 0.0, 34.819]], "at_a_height_of_-0.92_ang": ["Cd 0.000 0.000 0.000", "Ga 0.001 -1.595 1.890", "P 0.002 -1.329 -2.103", "P -2.016 1.492 -0.001", "P 2.018 1.491 -0.001", "P -1.958 2.532 1.932", "P 1.961 2.532 1.932", "Ga -1.926 -2.620 -1.946", "Ga 1.929 -2.620 -1.946", "Ga -3.859 0.021 0.041", "Ga 3.861 0.020 0.040", "P 0.002 -0.333 3.906", "Ga 0.002 0.095 -3.926", "Ga -1.957 2.892 -1.910", "Ga 1.960 2.892 -1.910", "P -1.942 -3.002 1.946", "P 1.945 -3.002 1.946", "Ga 0.002 3.909 1.882"], "at_the_reference": ["Cd 0.000 0.000 0.000", "P 2.021 -1.458 0.000", "P -2.024 -1.454 0.000", "P -0.005 1.444 -2.033", "P -0.002 1.445 2.032", "Ga 3.860 -0.037 0.001", "Ga 0.000 0.020 3.864", "Ga -0.006 0.019 -3.865", "Ga -3.866 -0.038 0.001", "Ga 1.922 2.747 -1.971", "Ga 1.926 2.747 1.971", "Ga -1.929 2.747 1.971", "Ga -1.932 2.747 -1.971", "Ga 1.954 -2.764 -1.932", "Ga 1.957 -2.764 1.932", "Ga -1.961 -2.762 1.931", "Ga -1.964 -2.763 -1.931"]}, "notes_on_the_results": {"doubts": ["The two farthest sites differ by 0.092 eV, or 37% of the largest energy near the fault, so the reference is that uncertain."]}, "run_times": ["r²SCAN relaxation of the perfect crystal, in VASP (2 atoms): 101 s on 16 vCPUs (AMD EPYC).", "a search of a boundary's structures on the learned potential PET-MAD (36 atoms): 53 s on 16 vCPUs (AMD EPYC).", "r²SCAN relaxation of a fault, with single points of it and of the perfect crystal, in VASP (36 atoms): 2,203 s on 32 vCPUs (AMD EPYC).", "a search of a guest's sites and forms on the learned potential PET-MAD (216 atoms): 120 s on 16 vCPUs (AMD EPYC).", "r²SCAN runs of the wide cell without a guest, in VASP, 2 runs (216 atoms): 429 to 2,933 s each on 32 vCPUs (AMD EPYC).", "r²SCAN relaxation and single point of a guest at one site, in VASP, 5 runs (216 atoms): 2,008 to 2,209 s each on 32 vCPUs (AMD EPYC).", "HSE06 single points on r²SCAN's structures, in VASP, 3 runs (216 atoms): 2,337 to 2,679 s each on 32 vCPUs (AMD EPYC).", "PBEsol search for the perfect crystal's volume, in VASP (2 atoms): 11 s on 16 vCPUs (AMD EPYC).", "PBEsol single points on r²SCAN's structures, in VASP, 3 runs (216 atoms): 296 to 362 s each on 32 vCPUs (AMD EPYC)."]}